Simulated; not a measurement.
{"material": "amorphous Si₅₈Al₂₄Y₁₈ oxide", "family": "silicate, aluminate and oxynitride glasses", "design": {"Al": 24, "Mg": 0, "Sr": 0, "La": 0, "Y": 18, "Sc": 0, "Ta": 0, "Ti": 0, "nitrogen": 0}, "nominal_atomic_percent": {"Si": 20.79, "Al": 8.6, "Y": 6.45, "O": 64.16}, "method": "One small cell of this glass, which a learned potential quenched from the melt. r²SCAN in the DFT code relaxed the atoms without spin, in a cell whose volume the potential had set, and HSE06 was run on the result. A gap lies between a cell's highest filled and lowest empty levels at Γ, so tail and defect states count. The formation energy is from the elements' crystals and O₂ and N₂ molecules, with no correction. The quench is many orders of magnitude faster than any real melt's, and the glass has no hydrogen or pores, so a deposited film may be denser or lighter. This composition may crystallise or unmix when it is really melted.", "check_against_measurements": "None of these values has been checked against measurements.", "atoms_in_the_cell": {"Al": 7, "O": 52, "Si": 17, "Y": 5}, "shows_crystalline_order": false, "formation_energy_ev_per_atom": -3.092, "r2scan_gap_ev": 4.428, "hse06_gap_ev": 5.513, "relaxation": {"converged": true, "steps": 11, "energy_change_ev": -0.108, "largest_force_left_ev_per_angstrom": 0.023}, "structure_from_the_learned_potential": {"cubic_cell_side_angstrom": 10.411, "positions_angstrom": {"Al": [[7.272, 4.045, 1.857], [3.223, 3.276, 4.528], [1.752, 4.197, 2.507], [9.002, 5.928, 0.065], [2.245, 7.219, 2.759], [5.181, 1.086, 5.564], [3.02, 9.517, 4.342]], "O": [[10.206, 2.268, 10.071], [8.343, 6.787, 5.052], [1.243, 5.778, 2.995], [1.675, 3.231, 1.099], [1.568, 2.894, 3.746], [3.489, 4.395, 3.127], [9.988, 7.381, 0.237], [1.835, 0.322, 4.131], [0.362, 2.802, 6.091], [6.505, 6.758, 7.062], [2.761, 5.925, 9.064], [6.72, 9.163, 2.74], [3.922, 9.499, 10.106], [6.112, 7.941, 4.768], [6.934, 3.254, 0.348], [5.358, 5.792, 9.18], [5.995, 5.22, 2.482], [0.707, 5.522, 6.592], [4.064, 4.667, 0.655], [1.84, 0.629, 0.284], [0.198, 1.341, 2.139], [7.14, 8.293, 0.358], [9.66, 7.845, 2.958], [9.352, 9.643, 1.16], [9.762, 0.4, 6.922], [9.789, 1.197, 4.425], [1.498, 8.394, 1.697], [8.755, 9.488, 8.95], [5.178, 1.686, 7.162], [4.297, 9.362, 3.071], [2.734, 3.965, 6.008], [7.375, 0.535, 0.458], [5.182, 1.511, 9.811], [1.64, 9.03, 8.91], [7.755, 2.762, 2.858], [2.171, 7.966, 4.371], [7.471, 1.823, 8.622], [6.737, 4.226, 7.546], [10.216, 8.149, 7.007], [7.985, 6.046, 9.102], [6.525, 0.367, 4.575], [4.001, 3.522, 8.708], [10.386, 5.01, 9.939], [3.01, 0.963, 8.451], [3.893, 6.818, 2.139], [8.344, 5.442, 1.591], [7.835, 9.0, 6.524], [8.142, 2.361, 6.161], [1.338, 3.566, 8.292], [4.396, 2.11, 4.469], [9.166, 3.663, 8.137], [4.426, 9.843, 5.388]], "Si": [[1.306, 4.003, 6.721], [7.238, 7.609, 5.936], [0.94, 1.854, 0.746], [10.312, 8.328, 1.533], [10.393, 3.612, 9.161], [5.665, 9.422, 4.096], [6.731, 1.845, 10.05], [4.432, 5.259, 2.089], [3.969, 4.961, 9.446], [6.679, 5.697, 8.27], [9.617, 1.703, 5.992], [4.304, 1.943, 8.48], [7.795, 3.029, 7.61], [2.586, 10.169, 9.507], [9.191, 9.356, 7.385], [8.143, 9.502, 0.024], [0.826, 1.421, 3.632]], "Y": [[8.048, 0.773, 2.867], [5.064, 8.632, 1.101], [0.199, 7.005, 5.059], [7.61, 7.06, 2.949], [0.996, 7.023, 8.709]]}}, "structure_relaxed_by_dft": {"cubic_cell_side_angstrom": 10.411, "positions_angstrom": {"Al": [[7.261, 4.037, 1.833], [3.236, 3.248, 4.532], [1.734, 4.198, 2.524], [9.005, 5.897, 0.097], [2.233, 7.201, 2.756], [5.17, 1.068, 5.531], [3.023, 9.501, 4.307]], "O": [[10.195, 2.274, 10.064], [8.354, 6.796, 5.146], [1.209, 5.775, 3.001], [1.643, 3.261, 1.104], [1.571, 2.874, 3.746], [3.468, 4.386, 3.136], [9.977, 7.36, 0.266], [1.815, 0.298, 4.105], [0.343, 2.874, 6.053], [6.505, 6.819, 7.138], [2.752, 5.909, 9.19], [6.703, 9.068, 2.724], [3.89, 9.507, 10.158], [6.147, 7.952, 4.813], [6.973, 3.298, 0.289], [5.343, 5.77, 9.209], [5.979, 5.204, 2.473], [0.76, 5.557, 6.641], [4.096, 4.561, 0.663], [1.832, 0.658, 0.291], [0.173, 1.365, 2.134], [7.114, 8.372, 0.235], [9.638, 7.832, 2.992], [9.343, 9.622, 1.178], [9.79, 0.452, 6.907], [9.785, 1.22, 4.421], [1.468, 8.383, 1.717], [8.85, 9.541, 8.954], [5.17, 1.704, 7.118], [4.296, 9.29, 3.044], [2.737, 3.951, 5.999], [7.44, 0.602, 0.451], [5.214, 1.533, 9.785], [1.625, 9.058, 8.933], [7.69, 2.741, 2.847], [2.174, 7.949, 4.366], [7.482, 1.829, 8.577], [6.733, 4.257, 7.536], [10.25, 8.193, 7.002], [7.969, 6.022, 9.155], [6.503, 0.346, 4.51], [3.993, 3.518, 8.671], [10.384, 5.0, 9.933], [3.037, 0.948, 8.449], [3.853, 6.756, 2.093], [8.356, 5.427, 1.639], [7.862, 9.042, 6.552], [8.129, 2.394, 6.128], [1.339, 3.539, 8.282], [4.386, 2.068, 4.41], [9.183, 3.669, 8.091], [4.424, 9.83, 5.353]], "Si": [[1.323, 4.023, 6.733], [7.243, 7.645, 6.003], [0.921, 1.872, 0.742], [10.286, 8.304, 1.56], [10.391, 3.603, 9.144], [5.653, 9.385, 4.065], [6.764, 1.873, 10.017], [4.415, 5.21, 2.082], [3.966, 4.92, 9.47], [6.672, 5.705, 8.303], [9.612, 1.756, 5.977], [4.324, 1.937, 8.461], [7.79, 3.054, 7.582], [2.583, 10.191, 9.523], [9.234, 9.406, 7.383], [8.165, 9.547, 0.0], [0.822, 1.415, 3.623]], "Y": [[8.046, 0.764, 2.847], [5.07, 8.542, 1.037], [0.21, 7.015, 5.111], [7.599, 7.027, 3.052], [1.023, 7.034, 8.756]]}}, "run_times": ["a learned potential's quench at 7 K/ps in LAMMPS, 4 melts to a run, 4 runs (399 atoms): 3,519 to 4,488 s each on 4 vCPUs (AMD EPYC).", "a learned potential's quench of 6 small cells in LAMMPS (81 atoms): 326 s on 4 vCPUs (AMD EPYC).", "r²SCAN relaxation, 6 runs (78 to 81 atoms): 34 to 111 s each on 16 vCPUs (Intel Xeon).", "r²SCAN single point, 6 runs (78 to 81 atoms): 7 to 17 s each on 16 vCPUs (Intel Xeon).", "HSE06 single point, 6 runs (78 to 81 atoms): 18 to 52 s each on 16 vCPUs (Intel Xeon)."]}